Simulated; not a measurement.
{"formula": "LiMnP2S6", "space_group": "C2/c", "property": "altermagnetism and spin splitting", "method": {"name": "r²SCAN+rVV10", "program": "dft", "known_error": "Its classing of a given order agreed with a second analysis for all 137 antiferromagnets in our tests, so it is as sure as the calculated order and structure."}, "notes": ["These values belong to the calculated collinear order, which may well not be the real one, and another order would have others.", "The remaining notes are on the crystal's structure and ground state.", "Without a U, the gap in r²SCAN+rVV10 of a compound with moments on an open d shell can be several times too narrow.", "r²SCAN+rVV10 can choose the wrong magnetic order, or give one to a crystal that really has none."], "structure": {"cell": {"a": 6.899, "b": 10.297, "c": 11.782, "beta": 92.69}, "sites": [["Li", "4e", 0, 0.1524, 0.25], ["Mn", "4e", 0, 0.5175, 0.25], ["P", "8f", 0.1459, 0.1579, 0.7159], ["S", "8f", 0.1526, 0.3305, 0.63], ["S", "8f", 0.1641, 0.3504, 0.145], ["S", "8f", 0.1815, 0.004, 0.6167]], "relaxed_in": "r²SCAN+rVV10", "starting_structure": "a guess, made by putting other elements into another crystal's structure, and relaxing or resizing it with learned potentials"}, "values": {"is_altermagnet": false, "largest_spin_moment_within_a_sphere_μB": 3.69}, "ground_state": {"method": "r²SCAN+rVV10", "program": "dft", "energy_above_hull_meV_per_atom": 23, "magnetic_order": "antiferromagnetic"}, "notes_on_the_results": {"notes": ["In the calculated order, spins are parallel out to 5.90 Å, and opposed in half of the Mn–Mn pairs at 6.20 Å and in all at 6.90 Å. The real crystal's pattern can be another.", "It isn't an altermagnet, since a translation takes one spin's atoms to the other's, which makes the two spins' bands the same at every k-point. None of the orders that were searched is one."]}}